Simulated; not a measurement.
{"material": "Pm-3m YZn(100) on P-4m2 HgCdTe₂(100) [zincblende (110)]", "family": "metals on semiconductors and insulators", "design": {"substrate": "HgCdTe2", "film": "YZn", "fit": 1}, "method": "One abrupt interface between two stoichiometric slabs in vacuum, at 0 K, with the film strained to the substrate. Indices are on the axes of each space group's standard setting. Each crystal was relaxed beforehand in r²SCAN+rVV10 in VASP. The learned potential PET-MAD ranked its faces and endings, and with D3 chose the arrangement, and but for magnetic metals and some other magnets set the film's thinning and inner displacements and each slab's far face, which DFT holds as they are. r²SCAN+rVV10 in our DFT code (PAW, 480 eV, dipole correction) relaxed up to 6 Å on each side of the interface, and the same atoms of each slab alone, for up to three pairs of endings. The values are those of the pair with the highest work of separation less the cost of its two cuts, which is the potential's less what the bare slabs gain in DFT. Band edges are those of the unstrained bulk crystals in HSE06, plus any spin–orbit shift from r²SCAN in VASP, lined up by the atoms' potentials in each slab's middle, and followed to the interface along any field there.", "check_against_measurements": {"summary": "The barriers were compared with published measurements on 249 pairs, whatever face was measured and with a pair's two barriers related by its measured gap, and were 0.45 eV off for electrons and 0.53 for holes (root mean square), with the largest misses on wide gaps. Their differences between two substrates under one metal beat predicting none, though for electrons only narrowly without the gaps of over 5 eV, but those between two metals on one substrate didn't: they were 0.44 eV off against 0.38, though 70% of those measured at 0.2 eV or more had the right sign. The works were compared with those of 62 pairs, mostly from liquid drops on ceramics or glass and then raised by 28% (the median by which the solid metals' calculated surface energies exceed their liquids' measured surface tensions), and were 0.76 J/m² too high on average, most of all on nitrides, SiC and diamond, and their differences were worse than predicting none (1.04 against 0.54 J/m²). The dipole is unchecked. Where two metals' barriers were calculated to differ by 0.65 eV or more, the measured difference was typically a third of that, so a ranking of metals is the calculation's, and may not hold in real contacts. The 25 electron barriers that were calculated at 0.6 eV or less, with 1.5 eV or more for holes, were 0.5 eV too low on average. About a fifth of the library was added after this comparison: most of its magnets, ordered alloys and semimetals, every crystal of over 24 atoms, and those with Pr, Nd or a noble gas. Eleven electron barriers with those metals, seven of them Cr's, were then 0.77 eV off, or 0.43 without Cr on BN, which was 2.2 eV too low. Three more were stopped unfinished.", "properties": {"electron barrier": {"bar": "missed, with an error in a change of substrate of 0.63 eV, against a bar of 0.40 and 1.31 for predicting no change", "least_change_taken_as_resolved": "0.65 eV"}, "hole barrier": {"bar": "missed, with an error in a change of substrate of 0.80 eV, against a bar of 0.40 and 1.71 for predicting no change", "least_change_taken_as_resolved": "0.8 eV"}}, "failed": {"a barrier's change between two metals on one substrate": "an error of 0.44 eV, against a bar of 0.40 and 0.38 for predicting no change", "work of separation": "an error in a change of 1.04 J/m², against a bar of 0.45 and 0.54 for predicting no change"}}, "known_limit": "Against measurements of liquid metals on crystals with a gap, this method's works of separation did worse than predicting no change. They are those of ideal, clean faces, and can be many times the measured ones, above all on diamond, SiC and nitrides.", "warnings": ["Spin–orbit coupling may close or invert HgCdTe₂'s gap, which these edges don't allow for, so they may be out by a few tenths of an eV.", "Under this face, HgCdTe₂'s ordered cell has planes with unlike shares of Hg and Cd, where a random alloy's are alike. So its bare levels and the values belong to this ordering and ending, and needn't be the alloy's.", "HgCdTe₂ is a small ordered cell, which stands for a crystal whose mixed atoms are usually disordered. Its gap and band edges may differ from a random one's by a few tenths of an eV.", "Nothing tests how far the two crystals would react in time, or whether this interface could be grown. Other faces, endings or oxygen contents can give very different values."], "caution": "Some of these results are doubtful; see the notes after them.", "substrate": {"formula": "HgCdTe2", "space_group": "P-4m2", "lattice_lengths_A": [4.609, 4.609, 6.555], "face": "(100)", "cells_in_the_ending": 1, "outer_planes_before_relaxing": "HgTe, CdTe at 2.3 Å", "on_the_relaxed_bare_face": "each element's outermost atom lies at a depth of 0.0 Å for Te, 0.8 Å for Hg and 2.4 Å for Cd", "hse06_gap_eV": 0.43, "r2scan_rvv10_gap_without_spin_orbit_coupling_eV": 0.29, "spin_orbit_coupling_included": true, "bare_ionisation_energy_eV": 5.21, "bare_electron_affinity_eV": 4.77}, "film": {"formula": "YZn", "space_group": "Pm-3m", "lattice_lengths_A": [3.553, 3.553, 3.553], "face": "(100)", "cells_in_the_ending": 1, "outer_planes_before_relaxing": "Y, Zn at 1.8 Å", "on_the_relaxed_bare_face": "each element's outermost atom lies at a depth of 0.0 Å for Y and 1.6 Å for Zn", "note": "The lattice lengths are the unstrained crystal's, and the bare levels the strained film's.", "bare_work_function_eV": 3.18}, "fit": "12 cells of YZn(100) on 5 of HgCdTe₂(100), with [01-3] along [02-1], in 151.1 Å² and 196 atoms; the film is strained by +2.5% and −2.8% in the plane and +0.2% along its normal", "values": {"electron_barrier_eV": -0.43, "hole_barrier_eV": 0.87, "work_of_separation_J_per_m2": 2.21, "shortest_distance_across_A": 2.91, "interface_dipole_eV": -1.15}, "standard_errors": {"electron_barrier_eV": 0.43, "hole_barrier_eV": 0.43, "interface_dipole_eV": 0.43}, "definitions": {"electron_barrier_eV": "The substrate's conduction edge less the Fermi level.", "hole_barrier_eV": "The Fermi level less the substrate's valence edge.", "work_of_separation_J_per_m2": "The energy to part the interface into two relaxed slabs, with the film still strained.", "shortest_distance_across_A": "The shortest distance between an atom of the substrate and one of the film.", "interface_dipole_eV": "How far joining raises the film's levels against the substrate's, from where a common vacuum level puts them.", "standard_errors": "Rough allowances for tied endings, a field in a slab, charge in r²SCAN's bands or a semimetal's gap on the k-mesh. They aren't statistical, and leave out the method's own error."}, "search": ["the learned potential PET-MAD, with D3's dispersion, relaxed 32 placings of 4 pairs of endings, and has a work of separation of 2.27 J/m² for this one", "HgCdTe₂ ends, before relaxing and in one cell of its face, in HgTe, CdTe at 2.3 Å", "YZn ends, before relaxing and in one cell of its face, in Y, Zn at 1.8 Å", "HgCdTe₂'s indices are on its ordered cell's axes, and its (100) is the (110) face of its parent zincblende"], "other_endings": ["in the same DFT with HgCdTe₂ ending in CdTe, HgTe at 2.3 Å, which ranks 0.26 J/m² behind: electron barrier −0.51 eV, hole barrier 0.94 eV, dipole −0.97 eV and work of separation 1.95 J/m², with a bare ionisation energy of 5.09 eV for HgCdTe₂ and Y–Cd nearest across (its joined cell's furthest atom, of Cd, moved 2.28 Å; less sure, for charge in r²SCAN's own bands, a negative barrier, a rearranged joined cell and the start of a reaction or of mixing)", "in the same DFT with YZn ending in Zn, Y at 1.8 Å, which ranks 0.64 J/m² behind: electron barrier −0.47 eV, hole barrier 0.90 eV, dipole +0.01 eV and work of separation 1.54 J/m², with a bare work function of 4.31 eV for YZn and Zn–Hg nearest across (its joined cell's furthest atom, of Hg, moved 1.95 Å; less sure, for charge in r²SCAN's own bands, a negative barrier, a rearranged joined cell and the start of a reaction or of mixing)"], "bonding": "shortest distance across 2.91 Å (Y–Hg, the film's atom first); contacts within 1.17 times their covalent radii and 0.7 Å of both atoms' shortest: Y–Hg 12.6 per nm² at 2.91–3.59 Å, Y–Te 13.2 per nm² at 3.00–3.29 Å", "structure": {"cell_A": [[-9.218, 6.555, 0.0], [-4.609, -13.11, 0.0], [0.0, 0.0, 50.4]], "symbols": "Cd Te Hg Te Cd Te Hg Te Cd Te Hg Te Cd Te Hg Te Cd Te Hg Te Cd Te Hg Te Cd Te Hg Te Cd Te Hg Te Cd Te Hg Te Cd Te Hg Te Cd Te Hg Te Cd Te Hg Te Cd Te Hg Te Cd Te Hg Te Cd Te Hg Te Cd Te Hg Te Cd Te Hg Te Cd Te Hg Te Cd Te Hg Te Cd Te Hg Te Cd Te Hg Te Cd Te Hg Te Cd Te Hg Te Cd Te Hg Te Cd Te Hg Te Zn Y Zn Y Zn Y Zn Y Zn Y Zn Y Zn Y Zn Y Zn Y Zn Y Zn Y Zn Y Zn Y Zn Y Zn Y Zn Y Zn Y Zn Y Zn Y Zn Y Zn Y Zn Y Zn Y Zn Y Zn Y Zn Y Zn Y Zn Y Zn Y Zn Y Zn Y Zn Y Zn Y Zn Y Zn Y Zn Y Zn Y Zn Y Zn Y Zn Y Zn Y Zn Y Zn Y Zn Y Zn Y Zn Y Zn Y Zn Y", "substrate_atoms": 100, "positions_from_the_learned_potential_A": [[-6.91, -3.71, 8.39], [-9.21, -5.04, 7.57], [-9.22, -6.44, 9.99], [-6.91, -1.58, 10.16], [-6.91, -3.28, 12.41], [-9.22, -4.91, 12.41], [-9.22, -6.56, 14.72], [-6.91, -1.65, 14.72], [-6.91, -3.28, 17.02], [-9.22, -4.91, 17.02], [-9.22, -6.56, 19.33], [-6.91, -1.65, 19.33], [-6.91, -3.28, 21.63], [-9.22, -4.91, 21.63], [-9.22, -6.56, 23.93], [-6.91, -1.65, 23.93], [-7.08, -3.46, 26.02], [-9.32, -5.15, 26.3], [-9.0, -7.31, 28.38], [-7.11, -3.52, 28.96], [-6.91, 2.85, 8.39], [-9.21, 1.51, 7.57], [-9.22, 0.12, 9.99], [-11.52, -8.14, 10.16], [-6.91, 3.28, 12.41], [-9.22, 1.65, 12.41], [-9.22, 0.0, 14.72], [-6.91, 4.91, 14.72], [-6.91, 3.28, 17.02], [-9.22, 1.65, 17.02], [-9.22, 0.0, 19.33], [-6.91, 4.91, 19.33], [-6.91, 3.28, 21.63], [-9.22, 1.65, 21.63], [-9.22, 0.0, 23.93], [-6.91, 4.91, 23.93], [-6.81, 3.24, 26.17], [-9.25, 1.73, 26.08], [-9.63, 0.77, 28.74], [-8.16, 4.12, 28.73], [-2.3, -3.71, 8.39], [-4.61, -5.04, 7.57], [-4.61, -6.44, 9.99], [-2.3, -1.58, 10.16], [-2.3, -3.28, 12.41], [-4.61, -4.91, 12.41], [-4.61, -6.56, 14.72], [-2.3, -1.65, 14.72], [-2.3, -3.28, 17.02], [-4.61, -4.91, 17.02], [-4.61, -6.56, 19.33], [-2.3, -1.65, 19.33], [-2.3, -3.28, 21.63], [-4.61, -4.91, 21.63], [-4.61, -6.56, 23.93], [-2.3, -1.65, 23.93], [-2.3, -3.16, 26.19], [-4.61, -4.78, 26.08], [-3.49, -4.95, 28.69], [-2.73, -1.49, 28.57], [-6.91, -10.26, 8.39], [-4.61, 1.51, 7.57], [-4.61, 0.12, 9.99], [-6.91, -8.14, 10.16], [-6.91, -9.83, 12.41], [-4.61, 1.65, 12.41], [-4.61, 0.0, 14.72], [-6.91, -8.2, 14.72], [-6.91, -9.83, 17.02], [-4.61, 1.65, 17.02], [-4.61, 0.0, 19.33], [-6.91, -8.2, 19.33], [-6.91, -9.83, 21.63], [-4.61, 1.65, 21.63], [-4.61, 0.0, 23.93], [-6.91, -8.2, 23.93], [-6.82, -9.72, 26.34], [-4.52, 1.71, 26.78], [-6.55, -0.08, 28.56], [-5.47, -8.04, 28.47], [-11.52, -3.71, 8.39], [-4.61, -11.6, 7.57], [-4.61, -12.99, 9.99], [-11.52, -1.58, 10.16], [-11.52, -3.28, 12.41], [-4.61, -11.46, 12.41], [0.0, 0.0, 14.72], [-11.52, -1.65, 14.72], [-11.52, -3.28, 17.02], [-4.61, -11.46, 17.02], [0.0, 0.0, 19.33], [-11.52, -1.65, 19.33], [-11.52, -3.28, 21.63], [-4.61, -11.46, 21.63], [0.0, 0.0, 23.93], [-11.52, -1.65, 23.93], [-11.61, -3.44, 26.04], [-4.64, -11.66, 26.48], [-11.92, -5.73, 28.71], [-10.83, -2.29, 28.7], [-2.7, -1.33, 42.83], [-0.4, -0.24, 41.22], [-2.7, -1.32, 39.43], [-0.4, -0.23, 37.66], [-2.7, -1.33, 35.88], [-0.39, -0.19, 34.09], [-2.67, -1.24, 32.38], [-0.49, -0.26, 30.44], [-6.16, -0.24, 42.83], [-3.85, 0.85, 41.22], [-6.15, -0.23, 39.43], [-3.85, 0.86, 37.66], [-6.16, -0.23, 35.88], [-3.84, 0.87, 34.06], [-6.05, -0.2, 32.3], [-3.96, 0.89, 30.14], [-9.61, 0.85, 42.83], [-7.31, 1.95, 41.22], [-9.61, 0.86, 39.43], [-7.31, 1.95, 37.66], [-9.61, 0.86, 35.88], [-7.29, 1.95, 34.15], [-9.59, 0.88, 32.49], [-7.33, 1.96, 30.71], [-3.85, -4.61, 42.83], [-1.55, -3.52, 41.22], [-3.85, -4.6, 39.43], [-1.55, -3.51, 37.66], [-3.85, -4.6, 35.88], [-1.58, -3.49, 34.12], [-3.87, -4.6, 32.41], [-1.48, -3.55, 30.59], [-7.31, -3.52, 42.83], [-5.01, -2.42, 41.22], [-7.3, -3.51, 39.43], [-5.0, -2.42, 37.66], [-7.31, -3.51, 35.88], [-5.02, -2.4, 34.14], [-7.31, -3.6, 32.44], [-4.86, -2.4, 30.65], [-10.76, -2.42, 42.83], [-8.46, -1.33, 41.22], [-10.76, -2.42, 39.43], [-8.46, -1.33, 37.66], [-10.76, -2.42, 35.88], [-8.45, -1.34, 34.11], [-10.78, -2.51, 32.48], [-8.43, -1.33, 30.64], [-5.0, -7.89, 42.83], [-2.7, -6.79, 41.22], [-5.0, -7.88, 39.43], [-2.7, -6.79, 37.66], [-5.0, -7.88, 35.88], [-2.69, -6.8, 34.19], [-5.01, -7.9, 32.43], [-2.63, -6.83, 30.79], [-8.46, -6.79, 42.83], [-6.16, -5.7, 41.22], [-8.46, -6.79, 39.43], [-6.16, -5.7, 37.66], [-8.46, -6.79, 35.88], [-6.14, -5.71, 34.16], [-8.38, -6.68, 32.28], [-6.04, -5.83, 30.58], [-11.92, -5.7, 42.83], [-9.62, -4.61, 41.22], [-11.91, -5.69, 39.43], [-9.61, -4.6, 37.66], [-11.92, -5.7, 35.88], [-9.63, -4.65, 34.11], [-11.97, -5.61, 32.34], [-9.64, -4.58, 30.48], [-6.16, -11.16, 42.83], [-3.85, -10.07, 41.22], [-6.15, -11.16, 39.43], [-3.85, -10.07, 37.66], [-6.16, -11.16, 35.88], [-3.91, -10.07, 34.1], [-6.29, -11.22, 32.09], [-4.02, -9.98, 30.48], [-5.0, 3.04, 42.83], [-7.31, -8.98, 41.22], [-5.0, 3.05, 39.43], [-7.31, -8.97, 37.66], [-5.0, 3.04, 35.88], [-7.33, -8.98, 34.06], [-4.99, 2.91, 32.22], [-7.5, -8.97, 30.52], [-8.46, 4.13, 42.83], [-10.77, -7.89, 41.22], [-8.46, 4.14, 39.43], [-10.76, -7.88, 37.66], [-8.46, 4.14, 35.88], [-10.74, -7.9, 34.12], [-8.5, 4.15, 32.48], [-10.77, -7.85, 30.75]], "relaxed_positions_A": [[-6.91, -3.71, 8.39], [-9.21, -5.04, 7.57], [-9.22, -6.44, 9.99], [-6.91, -1.58, 10.16], [-6.91, -3.28, 12.41], [-9.22, -4.91, 12.41], [-9.22, -6.56, 14.72], [-6.91, -1.65, 14.72], [-6.91, -3.28, 17.02], [-9.22, -4.91, 17.02], [-9.22, -6.56, 19.33], [-6.91, -1.65, 19.33], [-6.91, -3.28, 21.63], [-9.22, -4.91, 21.63], [-9.22, -6.56, 23.93], [-6.91, -1.65, 23.93], [-7.15, -3.53, 25.93], [-9.4, -5.13, 26.3], [-8.74, -7.43, 28.25], [-7.01, -3.48, 28.88], [-6.91, 2.85, 8.39], [-9.21, 1.51, 7.57], [-9.22, 0.12, 9.99], [-11.52, -8.14, 10.16], [-6.91, 3.28, 12.41], [-9.22, 1.65, 12.41], [-9.22, 0.0, 14.72], [-6.91, 4.91, 14.72], [-6.91, 3.28, 17.02], [-9.22, 1.65, 17.02], [-9.22, 0.0, 19.33], [-6.91, 4.91, 19.33], [-6.91, 3.28, 21.63], [-9.22, 1.65, 21.63], [-9.22, 0.0, 23.93], [-6.91, 4.91, 23.93], [-6.91, 3.09, 26.08], [-9.38, 1.74, 26.03], [-9.57, 0.74, 28.7], [-8.18, 4.06, 28.73], [-2.3, -3.71, 8.39], [-4.61, -5.04, 7.57], [-4.61, -6.44, 9.99], [-2.3, -1.58, 10.16], [-2.3, -3.28, 12.41], [-4.61, -4.91, 12.41], [-4.61, -6.56, 14.72], [-2.3, -1.65, 14.72], [-2.3, -3.28, 17.02], [-4.61, -4.91, 17.02], [-4.61, -6.56, 19.33], [-2.3, -1.65, 19.33], [-2.3, -3.28, 21.63], [-4.61, -4.91, 21.63], [-4.61, -6.56, 23.93], [-2.3, -1.65, 23.93], [-2.4, -3.12, 26.23], [-4.65, -4.78, 26.05], [-3.46, -4.89, 28.65], [-2.75, -1.42, 28.59], [-6.91, -10.26, 8.39], [-4.61, 1.51, 7.57], [-4.61, 0.12, 9.99], [-6.91, -8.14, 10.16], [-6.91, -9.83, 12.41], [-4.61, 1.65, 12.41], [-4.61, 0.0, 14.72], [-6.91, -8.2, 14.72], [-6.91, -9.83, 17.02], [-4.61, 1.65, 17.02], [-4.61, 0.0, 19.33], [-6.91, -8.2, 19.33], [-6.91, -9.83, 21.63], [-4.61, 1.65, 21.63], [-4.61, 0.0, 23.93], [-6.91, -8.2, 23.93], [-7.26, -9.43, 26.68], [-4.7, 1.46, 26.5], [-6.45, -0.04, 28.5], [-5.13, -7.86, 28.73], [-11.52, -3.71, 8.39], [-4.61, -11.6, 7.57], [-4.61, -12.99, 9.99], [-11.52, -1.58, 10.16], [-11.52, -3.28, 12.41], [-4.61, -11.46, 12.41], [0.0, 0.0, 14.72], [-11.52, -1.65, 14.72], [-11.52, -3.28, 17.02], [-4.61, -11.46, 17.02], [0.0, 0.0, 19.33], [-11.52, -1.65, 19.33], [-11.52, -3.28, 21.63], [-4.61, -11.46, 21.63], [0.0, 0.0, 23.93], [-11.52, -1.65, 23.93], [-11.74, -3.44, 26.05], [-4.8, -11.55, 26.5], [-11.88, -5.88, 28.51], [-10.73, -2.36, 28.74], [-2.66, -1.37, 42.76], [-0.36, -0.28, 41.15], [-2.65, -1.36, 39.36], [-0.35, -0.27, 37.59], [-2.66, -1.37, 35.82], [-0.32, -0.23, 34.02], [-2.63, -1.3, 32.41], [-0.43, -0.28, 30.42], [-6.11, -0.28, 42.76], [-3.81, 0.81, 41.15], [-6.11, -0.27, 39.36], [-3.81, 0.82, 37.59], [-6.11, -0.27, 35.82], [-3.8, 0.83, 34.02], [-6.06, -0.24, 32.34], [-3.88, 0.86, 30.38], [-9.57, 0.81, 42.76], [-7.27, 1.91, 41.15], [-9.57, 0.82, 39.36], [-7.27, 1.91, 37.59], [-9.57, 0.82, 35.82], [-7.26, 1.92, 34.1], [-9.57, 0.84, 32.43], [-7.25, 1.88, 30.66], [-3.81, -4.65, 42.76], [-1.51, -3.56, 41.15], [-3.81, -4.64, 39.36], [-1.51, -3.55, 37.59], [-3.81, -4.64, 35.82], [-1.52, -3.53, 34.06], [-3.78, -4.64, 32.4], [-1.48, -3.57, 30.51], [-7.27, -3.56, 42.76], [-4.97, -2.46, 41.15], [-7.26, -3.55, 39.36], [-4.96, -2.46, 37.59], [-7.27, -3.55, 35.82], [-4.99, -2.46, 34.09], [-7.32, -3.6, 32.43], [-4.84, -2.41, 30.66], [-10.72, -2.46, 42.76], [-8.42, -1.37, 41.15], [-10.72, -2.46, 39.36], [-8.42, -1.37, 37.59], [-10.72, -2.46, 35.82], [-8.42, -1.36, 34.06], [-10.71, -2.55, 32.38], [-8.35, -1.36, 30.57], [-4.96, -7.93, 42.76], [-2.66, -6.83, 41.15], [-4.96, -7.92, 39.36], [-2.66, -6.83, 37.59], [-4.96, -7.92, 35.82], [-2.65, -6.86, 34.08], [-4.99, -7.97, 32.43], [-2.66, -6.84, 30.65], [-8.42, -6.83, 42.76], [-6.12, -5.74, 41.15], [-8.42, -6.83, 39.36], [-6.11, -5.74, 37.59], [-8.42, -6.83, 35.82], [-6.1, -5.74, 34.1], [-8.41, -6.79, 32.27], [-6.06, -5.74, 30.64], [-11.88, -5.74, 42.76], [-9.57, -4.65, 41.15], [-11.87, -5.73, 39.36], [-9.57, -4.64, 37.59], [-11.88, -5.74, 35.82], [-9.59, -4.68, 34.01], [-11.87, -5.69, 32.25], [-9.52, -4.77, 30.21], [-6.11, -11.2, 42.76], [-3.81, -10.11, 41.15], [-6.11, -11.2, 39.36], [-3.81, -10.11, 37.59], [-6.11, -11.2, 35.82], [-3.84, -10.12, 34.03], [-6.19, -11.2, 32.07], [-3.88, -10.12, 30.44], [-4.96, 3.0, 42.76], [-7.27, -9.02, 41.15], [-4.96, 3.01, 39.36], [-7.27, -9.01, 37.59], [-4.96, 3.0, 35.82], [-7.29, -9.01, 34.0], [-4.92, 2.96, 32.18], [-7.38, -8.99, 30.45], [-8.42, 4.09, 42.76], [-10.73, -7.93, 41.15], [-8.42, 4.1, 39.36], [-10.72, -7.92, 37.59], [-8.42, 4.1, 35.82], [-10.71, -7.94, 34.06], [-8.43, 4.11, 32.44], [-10.7, -7.9, 30.62]], "largest_force_eV_per_A": 0.041}, "notes_on_the_results": {"warnings": ["The Fermi level has reached r²SCAN's own conduction band, whose carriers hold it back, so the barriers are less sure. The edges are read just behind the relaxed atoms.", "A negative barrier's size isn't reliable, since the edges were corrected after the charge had settled, and the k-mesh misses the band's extremum. It means that there is little or no barrier, and that the other is about the gap.", "The joined cell has rearranged, moving an atom of Hg in HgCdTe₂ by 2.1 Å, and another search could end elsewhere."]}, "run_times": ["structure search with the learned potential PET-MAD and D3 (196 atoms): 397 s on 16 vCPUs (AMD EPYC).", "r²SCAN+rVV10 potentials and edges of a bulk crystal in our DFT code (4 atoms): 4 s on 16 vCPUs (AMD EPYC).", "HSE06 band edges of a bulk crystal in our DFT code (4 atoms): 8 s on 16 vCPUs (AMD EPYC).", "r²SCAN+rVV10 relaxation of a slab in our DFT code, 7 runs (96 to 196 atoms): 128 to 2,335 s each on 16 vCPUs (AMD EPYC, Intel Xeon).", "r²SCAN+rVV10 single point of a slab in our DFT code, 3 runs (196 atoms): 350 to 392 s each on 60 vCPUs (Intel Xeon).", "r²SCAN+rVV10 single point of a slab in our DFT code, 4 runs (96 to 100 atoms): 142 to 606 s each on 16 vCPUs (AMD EPYC, Intel Xeon)."]}